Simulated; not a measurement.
{"formula": "TlP2", "space_group": "P2_1/c", "property": "Bader charges", "method": {"name": "r²SCAN+rVV10, with Bader's analysis of the density", "program": "our DFT code", "known_error": "In our tests on over 100 crystals, our DFT code's and VASP's mean charges of an element differed by 0.01 e in the median, and by about 0.3 e at most, in perchlorates, where our DFT code's match a calculation with all the electrons."}, "notes": ["Sites are numbered by element in the order of the structure's list, and are given only where an element's atoms differ by 0.05 e or more.", "A Bader charge is not an oxidation state: in a salt it's usually smaller, and in an alloy it also counts how the atoms share the space.", "Our own script averages the atoms' charges, and gives any maximum of the density on a bond between two like atoms of a non-metal or metalloid to those atoms.", "The values leave out spin–orbit coupling."], "caution": "The crystal's structure or ground state is in some doubt; see the notes after the results.", "structure": {"cell": {"a": 8.319, "b": 5.13, "c": 7.547, "beta": 109.22}, "sites": [["Tl", "4e", 0.1401, 0.0592, 0.3392], ["P", "4e", 0.3369, 0.7269, 0.1713], ["P", "4e", 0.4355, 0.0973, 0.8635]], "relaxed_in": "r²SCAN+rVV10", "starting_structure": "a guess, made by putting other elements into another crystal's structure, and relaxing or resizing it with learned potentials"}, "values": {"mean_charges_e": {"Tl": 0.36, "P": -0.18}, "charges_of_unlike_sites_e": {"P1": -0.27, "P2": -0.09}, "mean_basin_volumes_Å3": {"Tl": 32.6, "P": 21.7}}, "ground_state": {"method": "r²SCAN+rVV10", "program": "our DFT code", "energy_above_hull_meV_per_atom": 7, "magnetic_order": "none"}, "notes_on_the_results": {"notes": ["The remaining notes are on the crystal's structure and ground state.", "The crystal's strongest bonds, judged by their lengths, formed layers before its relaxation, and now form a three-dimensional network.", "The crystal lies 7 meV per atom above another structure of this formula, one built by analogy with a form of AgP₂, in space group P2_1/c too, with much the same sites.", "In r²SCAN+rVV10, a gap as narrow as this crystal's is often half the real one, or less."]}, "run_times": {"this_property": ["Our DFT code, r²SCAN+rVV10 single point with Bader charges (12 atoms, 140 k-points): 13 s on 16 vCPUs (Intel Xeon)."]}}